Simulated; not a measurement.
{"property": "segregation of a dopant, solute or vacancy to a planar fault", "host": "Pt", "host_structure": "fcc", "fault": "top of the slip by 1/6[1 1 -2] on (1 1 1)", "guest": "Sc on a site of Pt", "series": ["Guests on sites of Pt at the top of the slip by 1/6[1 1 -2] on (1 1 1) in fcc Pt"], "definition": "A segregation energy is that of the cell with the guest at a site, less that with it at the reference, 10.3 Å from the fault's middle. A negative one means that the fault binds the guest. The crystal has slipped by 0.88 of the vector, where its energy is highest, so a negative one lowers the barrier to slip.", "method": "r²SCAN, with plane waves and PAW, in a fixed periodic cell of 120 sites, in which the faults lie 23 Å apart and the guest 9.7 Å from its images. The learned potential PET-MAD, which knows no charge, relaxed 15 starts, with the guest or its neighbours pushed off each site. r²SCAN relaxed every atom, from each ideal site, keeping each start's symmetry, with each atomic plane's centre held sideways. The plane waves faded out smoothly about a cutoff of 570 eV, with Gaussian smearing of 0.2 eV, and energies are taken to zero width. It was relaxed on 4×4×1 k-points, and its energy is on 7×7×2. The DFT code's search for lower electronic states ran on each final structure, on the coarser mesh, and included magnetic ones. PBEsol and RPBE repeated the main sites as single points on r²SCAN's structures, at 330 and 330 eV. The structures were scaled by 0.994 for PBEsol and 1.013 for RPBE, which brings the pure host to that functional's own volume. There is no spin–orbit coupling, and no vibration or temperature. Neighbours are listed out to 3.40 Å, or to 1.22 times the nearest one's distance if that is more.", "known_errors": "These segregation energies haven't been checked against measurements. Wider or longer cells, or denser k-meshes, moved the energies of ten substitutional solutes in nonmagnetic elemental metals by 0.005 eV (5%) on average, and at most by 0.02. Larger cells weren't tried in compounds. A search with three times the starts and no symmetry changed one of 13 cases drawn at random, none of them an interstitial, by over 0.01 eV. That was Ni in TiN, by 0.06, which can leave its site in several directions. A metal's expansion is an estimate, corrected by the finer mesh's stress and a guessed stiffness, and can differ by 0.05 Å from its relaxed structure's.", "segregation_energy_on_the_site_nearest_the_fault's_middle_eV": {"r2SCAN": -0.068, "PBEsol": -0.076, "RPBE": -0.071}, "agreement": "The methods agree on the sign. They span 0.008, or 11% of their mean size.", "lowest_site_near_the_fault": {"height_ang": -3.47, "segregation_energy_eV": {"r2SCAN": -0.123, "PBEsol": -0.119, "RPBE": -0.111}}, "sites": [{"height_ang": -1.17, "segregation_energy_eV": {"r2SCAN": -0.068, "PBEsol": -0.076, "RPBE": -0.071}, "r2SCAN": {"without_the_guest": {"neighbours_ang": "8 Pt at 2.787, 3 Pt at 2.806, 1 Pt at 2.950", "bader_charge_e": -0.01}, "neighbours_ang": "2 Pt at 2.760, 4 Pt at 2.772, 1 Pt at 2.796, 1 Pt at 2.801, 1 Pt at 2.806, 2 Pt at 2.814, 1 Pt at 2.875", "move_off_the_site_ang": 0.06, "bader_charge_e": 1.71, "segregation_on_the_coarser_mesh_eV": -0.065}}, {"height_ang": -3.47, "segregation_energy_eV": {"r2SCAN": -0.123, "PBEsol": -0.119, "RPBE": -0.111}, "r2SCAN": {"without_the_guest": {"neighbours_ang": "3 Pt at 2.782, 6 Pt at 2.787, 3 Pt at 2.806", "bader_charge_e": 0.01}, "neighbours_ang": "4 Pt at 2.767, 5 Pt at 2.776, 2 Pt at 2.801, 1 Pt at 2.806", "move_off_the_site_ang": 0.07, "bader_charge_e": 1.7, "segregation_on_the_coarser_mesh_eV": -0.126}}, {"height_ang": -5.74, "segregation_energy_eV": {"r2SCAN": -0.043}, "r2SCAN": {"without_the_guest": {"neighbours_ang": "6 Pt at 2.784, 6 Pt at 2.787", "bader_charge_e": 0.0}, "neighbours_ang": "3 Pt at 2.761, 9 Pt at 2.771", "move_off_the_site_ang": 0.0, "bader_charge_e": 1.7, "segregation_on_the_coarser_mesh_eV": -0.052}}, {"height_ang": -8.01, "segregation_energy_eV": {"r2SCAN": -0.007}, "r2SCAN": {"without_the_guest": {"neighbours_ang": "12 Pt at 2.786", "bader_charge_e": 0.0}, "neighbours_ang": "9 Pt at 2.769, 3 Pt at 2.773", "move_off_the_site_ang": 0.01, "bader_charge_e": 1.7, "segregation_on_the_coarser_mesh_eV": -0.016}}, {"height_ang": -10.29, "role": "the reference", "stands_at_eV": 0.0, "r2SCAN": {"without_the_guest": {"neighbours_ang": "12 Pt at 2.787", "bader_charge_e": 0.0}, "neighbours_ang": "9 Pt at 2.770, 3 Pt at 2.774", "move_off_the_site_ang": 0.0, "bader_charge_e": 1.7}}], "change_in_the_fault's_energy_for_each_percent_of_those_sites_mJ_per_m2": {"about": "It's an estimate for dilute guests spread at random, with no segregation. One part sums the energies on the 6 atomic planes of Pt nearest the fault, and is uncertain by about 1.0, from the reference alone. The other is from the fault's own stress, as each per cent changes the lattice by +0.043%, taken as alike along all axes.", "r2SCAN": -9.3, "its_parts": {"from_the_sites": -11.2, "from_the_lattice": 1.9}}, "relaxation_volume_at_the_reference_from_the_cell's_pressure_r2SCAN_ang3": 2.0, "clean_fault_r2SCAN": {"energy_mJ_per_m2": 338, "expansion_along_the_normal_ang": 0.09, "volume_for_each_site_ang3": 15.37}, "perfect_crystal_r2SCAN": {"space_group": "Fm-3m (225)", "unstrained_cell_to_which_the_indices_refer": {"a_ang": 3.942, "b_ang": 3.942, "c_ang": 3.942, "alpha": 90.0, "beta": 90.0, "gamma": 90.0}, "bulk_modulus_at_fixed_shape_and_sites_GPa": 271}, "structures_r2SCAN": {"about": "The atoms are those nearest the guest, in Å from it, with z along the fault's normal.", "cell_ang": [[8.361, -4.827, 0.0], [0.0, 9.655, 0.0], [-0.167, 1.513, 22.847]], "at_a_height_of_-1.17_ang": ["Sc 0.000 0.000 0.000", "Pt 1.280 -0.906 2.271", "Pt -0.143 1.559 2.274", "Pt -1.367 2.408 -0.049", "Pt -1.372 -2.407 -0.068", "Pt 1.405 -2.389 -0.053", "Pt -2.772 0.010 -0.066", "Pt 1.412 2.413 -0.050", "Pt 2.800 0.014 -0.053", "Pt -1.365 -0.791 -2.321", "Pt 0.018 1.602 -2.312", "Pt 1.399 -0.790 -2.313", "Pt -1.545 -0.895 2.253", "Pt 2.633 1.519 2.278", "Pt -2.779 1.626 -2.355", "Pt 0.019 -3.225 -2.357", "Pt -2.934 1.511 2.273", "Pt -0.157 -3.300 2.271", "Pt 2.814 1.624 -2.353", "Pt -0.147 -0.088 4.559", "Pt 1.239 3.945 2.279", "Pt 4.037 -0.903 2.278", "Pt -4.157 -2.404 -0.075", "Pt -1.559 3.939 2.275", "Pt 2.634 -3.323 2.273", "Pt -4.162 2.429 -0.068", "Pt 0.024 -4.822 -0.067", "Pt -4.152 -0.786 -2.370", "Pt -2.757 -3.205 -2.371", "Pt -1.376 4.015 -2.364"], "at_the_reference": ["Sc 0.000 0.000 0.000", "Pt -0.001 1.598 -2.260", "Pt 1.385 0.797 2.263", "Pt 1.385 2.399 0.003", "Pt -1.386 2.399 0.004", "Pt 1.386 -0.803 -2.260", "Pt 2.771 -0.003 0.002", "Pt -1.386 0.797 2.263", "Pt -1.387 -0.803 -2.260", "Pt -2.772 -0.003 0.002", "Pt -0.001 -1.604 2.262", "Pt 1.385 -2.403 0.001", "Pt -1.386 -2.403 0.001", "Pt 2.796 1.614 -2.272", "Pt -2.796 1.613 -2.272", "Pt 0.000 3.229 2.276", "Pt -0.001 -3.233 -2.273", "Pt 2.797 -1.617 2.275", "Pt -2.798 -1.618 2.275", "Pt 1.393 0.803 -4.536", "Pt -1.394 0.803 -4.536", "Pt 0.000 1.607 4.537", "Pt -1.393 -0.807 4.536", "Pt 1.392 -0.807 4.536", "Pt 0.000 -1.611 -4.536", "Pt -1.396 4.008 -2.273", "Pt 2.774 3.212 2.277", "Pt 4.170 -0.798 -2.274", "Pt -4.170 0.795 2.277", "Pt -2.775 3.212 2.277"]}, "run_times": ["r²SCAN relaxation of the perfect crystal, in the DFT code (1 atoms): 16 s on 8 vCPUs (AMD EPYC).", "r²SCAN single points of the perfect crystal, in the DFT code (10 atoms): 279 s on 8 vCPUs (AMD EPYC).", "r²SCAN relaxations and single points along a slip, in the DFT code, 2 runs (10 atoms): 552 to 7,448 s each on 16 vCPUs (Intel Xeon, Intel Xeon 6975P-C).", "a search of a guest's sites and forms on the learned potential PET-MAD (120 atoms): 55 s on 16 vCPUs (AMD EPYC).", "r²SCAN runs of the wide cell without a guest, in the DFT code, 2 runs (120 atoms): 295 to 2,115 s each on 16 vCPUs (Intel Xeon, Intel Xeon 6975P-C).", "r²SCAN relaxation and single point of a guest at one site, in the DFT code, 3 runs (120 atoms): 2,294 to 2,866 s each on 32 vCPUs (AMD EPYC, AMD EPYC 9755).", "r²SCAN relaxation and single point of a guest at one site, in the DFT code, 2 runs (120 atoms): 91 to 97 s each on one H100.", "PBEsol search for the perfect crystal's volume, in the DFT code (1 atoms): 5 s on 8 vCPUs (AMD EPYC).", "PBEsol single points on r²SCAN's structures, in the DFT code, 3 runs (120 atoms): 504 to 1,065 s each on 16 vCPUs (AMD EPYC, Intel Xeon).", "RPBE search for the perfect crystal's volume, in the DFT code (1 atoms): 5 s on 8 vCPUs (AMD EPYC).", "RPBE single points on r²SCAN's structures, in the DFT code, 3 runs (120 atoms): 965 to 2,081 s each on 16 vCPUs (AMD EPYC 9755, Intel Xeon, Intel Xeon 6975P-C)."]}